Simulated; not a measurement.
{"series": "Thermal ALD on Al₃Sc(111) with AlH(CH3)2", "what_changes": "the metal's precursor", "about": "These values are gathered from the members' own records, and the series may have further members that aren't given here. A pair of members is compared in the methods that have both. The methods disagree on it if two put it in opposite orders, each by more than any stated margin, and it's otherwise too close to tell if one is within that margin. Signs are counted likewise. A percentage is null where the mean size is within the margin. Agreement between methods doesn't show that they're right.", "quantities": [{"quantity": "the lowest temperature at which the precursor by itself goes on depositing its metal, or a carbide, nitride, oxide or phosphide of it, in K", "methods_and_checks": ["Our own mean-field simulations of thermal ALD on one face of the film, every 25 °C from 50 to 650 °C, with rate constants from plane-wave DFT: rev-vdW-DF2's structures and vibrations, and each functional's single points. Doses are 10 Pa of the precursor for 2 s and 100 Pa of each co-reactant for 10 s. optB88-vdW is close kin to rev-vdW-DF2, and RPBE has no dispersion, which can give a molecule a false barrier to landing. The model has only the film's own surface and buries free carbon only where a quantity says so, so it can miss the decomposition that ends a real window. It assumes that by-products never return, so that an uphill cycle can run, that a dose of Si or B limits itself, and that just one layer of a compound film can react in a cycle, and mixes freely. It also assumes that H and a co-reactant's own species don't crowd the precursor's, though in DFT's layers they do. Many windows rest on that, so a note gives rev-vdW-DF2's value with shared crowding where it differs. Each cycle has its own list of steps, whose choice can change a carbon-bearing precursor's growth hundreds of times, and decide whether there is any. A full layer can jam, since a step's products need their whole size in it, which can give a false lack of growth. Growth can be very sensitive to those sizes: making one residue 7% smaller cut one cycle's a hundredfold, and giving fragments that differ only in H their own sizes, in place of one, moved some onsets by over 200 K, in several functionals alike. Growth counts as the film's where it's near its composition, the precursor doesn't go on depositing with its residues, and no one foreign solid stays favoured, with over one atom a nm² of its foreign elements on the face, through all the doses (in unlimited growth, the precursor's) of the last cycle, or of most of the last ones where they swing. One usually is after some dose, so a real film may be impure. Growth doesn't count as self-limited where a longer dose of the precursor, or of a co-reactant with Al or Zn, was found to raise the deposit steeply, to several layers. All four functionals put every checked deposition from a halide, a carbonyl or RuO4 too far uphill, by about half of its enthalpy's mean size, so a lack of growth, or etching, may be false even where they agree. This model missed our pass mark against published processes (70% of each outcome right, and temperatures within 50 K, better than guessing their median and 75% in order). So did an earlier version, whose cases guided its changes. It ran at its own doses, on flat faces, and is fitted to no case, but wasn't built blind to any. Growth counted, self-limited or not, at any temperature that the paper tried, unless one foreign solid stayed favoured. The figures are rev-vdW-DF2's. Its new cases are too few for a pass. Of 6 processes that grew the metal, it grew it in 3, but all of those are just old cases with one more dose. In 6 that grew an oxide or a nitride, it grew no metal, but nothing else either. For 7 precursors, its temperatures of decomposition were a mean 219 K from the published ones (42% of the absolute temperature; +162 K with its sign), or 120 K (23%; +40 K) if their carbon can become graphite, against 85 K for guessing their median. Many of the published ones are only upper bounds, and one is disputed. On the old cases, which are no test of the changes, it grew the metal in 19 of the 24 that did (RPBE in 4, and rev-vdW-DF2 in 2 if every adsorbate crowds every other), and wrongly in 3 of the 11 that didn't. It was off by 78 K (16%; +58 K) in 18 lowest reported temperatures of growth, against 47 K for guessing, and by 267 K (50%; +255 K) in 8 of decomposition, or 126 K (24%; +37 K) with graphite, against 86 K. Temperatures outside 50 to 650 °C count as those ends, and without graphite 9 of the 15 precursors didn't decompose below 650 °C. Most of the processes that grew the metal burn the ligands of Ru, Rh or Ir, and none confirms the model's growth from a chloride, or of a silicide or an aluminide. The model also missed our pass mark on published processes for Co, Cu, Ni, Pt, W and four nitrides, with no silicide or aluminide among them. They were listed beforehand, but the model was then changed after runs on closely related cycles, and a few weren't calculated. In rev-vdW-DF2 it grew the metal in 13 of 15 that did (7 if every adsorbate crowds every other, and 4 in RPBE), though two of those were only a Cu precursor's own decomposition. The count stayed at 13 until more of nitrogen's steps were added, which made it 14, but that came after these results had been seen, so the gain is no test. It grew the metal in just 2 of 12 more that had been set aside as poorer tests. It grew a conducting nitride in 2 of 10 that did, and only from 450 °C. Of 28 that gave an oxide, another nitride or nothing, it wrongly grew the conductor in 11 (4 with that crowding), and nothing in 14. With O₂ or O₃ as the only co-reactant, all 12 processes of Co, Cu, Ni and W really gave oxides, but it gave the metal in 7. It was off by a mean 122 K (23% of the absolute temperature; +89 K with its sign) in 11 lowest reported temperatures of growth, most of all on the nitrides, against 79 K for guessing their median. In 11 temperatures of decomposition, many only bounds and none on Cu or Ni, it was off by 264 K (51%; +264 K), or 135 K (26%; +84 K) with graphite, against 66 K. Those figures count as 650 °C the 2 that didn't grow below that, and the 7 that didn't decompose (1 with graphite)."], "members": [{"member": "Sc(Me-amd)3", "note": "No temperature can be given in rev-vdW-DF2, r²SCAN+rVV10, optB88-vdW and RPBE. As the precursor lands, a ligand already lets go of much of its hold on the metal, so its binding includes that, and its first barriers aren't those of the whole molecule. Whether a search finds such a form is partly chance, and can make similar precursors' binding differ by over 2 eV. The precursor's carbon has no sink in the model's main runs, so any that stays shuts the face, and limits the growth by assumption. A lack of deposition by the precursor alone, or a window's upper end, is therefore no sign that it's stable. In the other limit, if its carbon can also become graphite with no barrier, which may be too easy, the precursor alone first goes on depositing at 625 °C in rev-vdW-DF2. Only bare C atoms and chains become graphite, so any other fragments can jam the face, and delay that by over 100 K. Near or below the simulated amounts of N*, DFT's layers rebuild the face or react, so their saturation is unsure, and a real face may go on reacting."}, {"member": "Sc(Me-amd)Cp2", "note": "No temperature can be given in rev-vdW-DF2, r²SCAN+rVV10, optB88-vdW and RPBE. The precursor's carbon has no sink in the model's main runs, so any that stays shuts the face, and limits the growth by assumption. A lack of deposition by the precursor alone, or a window's upper end, is therefore no sign that it's stable. In the other limit, if its carbon can also become graphite with no barrier, which may be too easy, the precursor alone first goes on depositing at 575 °C in rev-vdW-DF2. Only bare C atoms and chains become graphite, so any other fragments can jam the face, and delay that by over 100 K."}, {"member": "Sc(MeCp)3", "note": "No temperature can be given in rev-vdW-DF2, r²SCAN+rVV10 and RPBE. With shared crowding, 673 K. Any metal from the precursor by itself grows at this compound face's rates, though it would soon cover the face, so such growth may be false. As the precursor lands, a ligand already lets go of much of its hold on the metal, so its binding includes that, and its first barriers aren't those of the whole molecule. Whether a search finds such a form is partly chance, and can make similar precursors' binding differ by over 2 eV. The precursor's carbon has no sink in the model's main runs, so any that stays shuts the face, and limits the growth by assumption. A lack of deposition by the precursor alone, or a window's upper end, is therefore no sign that it's stable. In the other limit, if its carbon can also become graphite with no barrier, which may be too easy, the precursor alone first goes on depositing at 375 °C in rev-vdW-DF2. Only bare C atoms and chains become graphite, so any other fragments can jam the face, and delay that by over 100 K.", "optB88-vdW": 698.0}, {"member": "Sc(N(CH3)2)3", "note": "No temperature can be given in rev-vdW-DF2, r²SCAN+rVV10 and optB88-vdW. With shared crowding, 823 K. Any metal from the precursor by itself grows at this compound face's rates, though it would soon cover the face, so such growth may be false. The precursor's carbon has no sink in the model's main runs, so any that stays shuts the face, and limits the growth by assumption. A lack of deposition by the precursor alone, or a window's upper end, is therefore no sign that it's stable. In the other limit, if its carbon can also become graphite with no barrier, which may be too easy, the precursor alone first goes on depositing at 550 °C in rev-vdW-DF2. Only bare C atoms and chains become graphite, so any other fragments can jam the face, and delay that by over 100 K. Near or below the simulated amounts of N*, DFT's layers rebuild the face or react, so their saturation is unsure, and a real face may go on reacting.", "RPBE": 473.0}, {"member": "Sc(acac)3", "note": "No temperature can be given in rev-vdW-DF2, r²SCAN+rVV10, optB88-vdW and RPBE. The precursor's carbon has no sink in the model's main runs, so any that stays shuts the face, and limits the growth by assumption. A lack of deposition by the precursor alone, or a window's upper end, is therefore no sign that it's stable. In the other limit, if its carbon can also become graphite with no barrier, which may be too easy, the precursor alone still stops up to 650 °C in rev-vdW-DF2. Other residues, or fragments that don't reach bare C, can still shut the face, so that is no sign of stability either."}, {"member": "ScBr3", "note": "None up to 923 K in rev-vdW-DF2, r²SCAN+rVV10, optB88-vdW and RPBE. In rev-vdW-DF2 ScBr3's dose is over 10,000 times its vapour pressure at 50 to 325 °C, so it would probably just condense there. The model doesn't let it, so any growth there may be false."}, {"member": "ScCl3", "note": "None up to 923 K in rev-vdW-DF2, r²SCAN+rVV10, optB88-vdW and RPBE. In rev-vdW-DF2 ScCl3's dose is over 10,000 times its vapour pressure at 50 to 350 °C, so it would probably just condense there. The model doesn't let it, so any growth there may be false."}, {"member": "ScCp2Cl", "note": "No temperature can be given in rev-vdW-DF2, r²SCAN+rVV10, optB88-vdW and RPBE. The precursor's carbon has no sink in the model's main runs, so any that stays shuts the face, and limits the growth by assumption. A lack of deposition by the precursor alone, or a window's upper end, is therefore no sign that it's stable. In the other limit, if its carbon can also become graphite with no barrier, which may be too easy, the precursor alone first goes on depositing at 350 °C in rev-vdW-DF2. Only bare C atoms and chains become graphite, so any other fragments can jam the face, and delay that by over 100 K."}, {"member": "ScCp3", "note": "No temperature can be given in rev-vdW-DF2, r²SCAN+rVV10, optB88-vdW and RPBE. As the precursor lands, a ligand already lets go of much of its hold on the metal, so its binding includes that, and its first barriers aren't those of the whole molecule. Whether a search finds such a form is partly chance, and can make similar precursors' binding differ by over 2 eV. The precursor's carbon has no sink in the model's main runs, so any that stays shuts the face, and limits the growth by assumption. A lack of deposition by the precursor alone, or a window's upper end, is therefore no sign that it's stable. In the other limit, if its carbon can also become graphite with no barrier, which may be too easy, the precursor alone first goes on depositing at 350 °C in rev-vdW-DF2. Only bare C atoms and chains become graphite, so any other fragments can jam the face, and delay that by over 100 K."}, {"member": "ScI3", "note": "None up to 923 K in rev-vdW-DF2, r²SCAN+rVV10, optB88-vdW and RPBE. In rev-vdW-DF2 ScI3's dose is over 10,000 times its vapour pressure at 50 to 325 °C, so it would probably just condense there. The model doesn't let it, so any growth there may be false."}]}, {"quantity": "the lowest temperature at which one dose of the precursor by itself leaves a C atom a nm² in broken ligands, in K", "methods_and_checks": ["Our own mean-field simulations of thermal ALD on one face of the film, every 25 °C from 50 to 650 °C, with rate constants from plane-wave DFT: rev-vdW-DF2's structures and vibrations, and each functional's single points. Doses are 10 Pa of the precursor for 2 s and 100 Pa of each co-reactant for 10 s. optB88-vdW is close kin to rev-vdW-DF2, and RPBE has no dispersion, which can give a molecule a false barrier to landing. The model has only the film's own surface and buries free carbon only where a quantity says so, so it can miss the decomposition that ends a real window. It assumes that by-products never return, so that an uphill cycle can run, that a dose of Si or B limits itself, and that just one layer of a compound film can react in a cycle, and mixes freely. It also assumes that H and a co-reactant's own species don't crowd the precursor's, though in DFT's layers they do. Many windows rest on that, so a note gives rev-vdW-DF2's value with shared crowding where it differs. Each cycle has its own list of steps, whose choice can change a carbon-bearing precursor's growth hundreds of times, and decide whether there is any. A full layer can jam, since a step's products need their whole size in it, which can give a false lack of growth. Growth can be very sensitive to those sizes: making one residue 7% smaller cut one cycle's a hundredfold, and giving fragments that differ only in H their own sizes, in place of one, moved some onsets by over 200 K, in several functionals alike. Growth counts as the film's where it's near its composition, the precursor doesn't go on depositing with its residues, and no one foreign solid stays favoured, with over one atom a nm² of its foreign elements on the face, through all the doses (in unlimited growth, the precursor's) of the last cycle, or of most of the last ones where they swing. One usually is after some dose, so a real film may be impure. Growth doesn't count as self-limited where a longer dose of the precursor, or of a co-reactant with Al or Zn, was found to raise the deposit steeply, to several layers. All four functionals put every checked deposition from a halide, a carbonyl or RuO4 too far uphill, by about half of its enthalpy's mean size, so a lack of growth, or etching, may be false even where they agree. This model missed our pass mark against published processes (70% of each outcome right, and temperatures within 50 K, better than guessing their median and 75% in order). So did an earlier version, whose cases guided its changes. It ran at its own doses, on flat faces, and is fitted to no case, but wasn't built blind to any. Growth counted, self-limited or not, at any temperature that the paper tried, unless one foreign solid stayed favoured. The figures are rev-vdW-DF2's. Its new cases are too few for a pass. Of 6 processes that grew the metal, it grew it in 3, but all of those are just old cases with one more dose. In 6 that grew an oxide or a nitride, it grew no metal, but nothing else either. For 7 precursors, its temperatures of decomposition were a mean 219 K from the published ones (42% of the absolute temperature; +162 K with its sign), or 120 K (23%; +40 K) if their carbon can become graphite, against 85 K for guessing their median. Many of the published ones are only upper bounds, and one is disputed. On the old cases, which are no test of the changes, it grew the metal in 19 of the 24 that did (RPBE in 4, and rev-vdW-DF2 in 2 if every adsorbate crowds every other), and wrongly in 3 of the 11 that didn't. It was off by 78 K (16%; +58 K) in 18 lowest reported temperatures of growth, against 47 K for guessing, and by 267 K (50%; +255 K) in 8 of decomposition, or 126 K (24%; +37 K) with graphite, against 86 K. Temperatures outside 50 to 650 °C count as those ends, and without graphite 9 of the 15 precursors didn't decompose below 650 °C. Most of the processes that grew the metal burn the ligands of Ru, Rh or Ir, and none confirms the model's growth from a chloride, or of a silicide or an aluminide. The model also missed our pass mark on published processes for Co, Cu, Ni, Pt, W and four nitrides, with no silicide or aluminide among them. They were listed beforehand, but the model was then changed after runs on closely related cycles, and a few weren't calculated. In rev-vdW-DF2 it grew the metal in 13 of 15 that did (7 if every adsorbate crowds every other, and 4 in RPBE), though two of those were only a Cu precursor's own decomposition. The count stayed at 13 until more of nitrogen's steps were added, which made it 14, but that came after these results had been seen, so the gain is no test. It grew the metal in just 2 of 12 more that had been set aside as poorer tests. It grew a conducting nitride in 2 of 10 that did, and only from 450 °C. Of 28 that gave an oxide, another nitride or nothing, it wrongly grew the conductor in 11 (4 with that crowding), and nothing in 14. With O₂ or O₃ as the only co-reactant, all 12 processes of Co, Cu, Ni and W really gave oxides, but it gave the metal in 7. It was off by a mean 122 K (23% of the absolute temperature; +89 K with its sign) in 11 lowest reported temperatures of growth, most of all on the nitrides, against 79 K for guessing their median. In 11 temperatures of decomposition, many only bounds and none on Cu or Ni, it was off by 264 K (51%; +264 K), or 135 K (26%; +84 K) with graphite, against 66 K. Those figures count as 650 °C the 2 that didn't grow below that, and the 7 that didn't decompose (1 with graphite)."], "members": [{"member": "Sc(Me-amd)3", "note": "None up to 923 K in RPBE. Perhaps lower in rev-vdW-DF2, r²SCAN+rVV10 and optB88-vdW. As the precursor lands, a ligand already lets go of much of its hold on the metal, so its binding includes that, and its first barriers aren't those of the whole molecule. Whether a search finds such a form is partly chance, and can make similar precursors' binding differ by over 2 eV. The precursor's carbon has no sink in the model's main runs, so any that stays shuts the face, and limits the growth by assumption. A lack of deposition by the precursor alone, or a window's upper end, is therefore no sign that it's stable. In the other limit, if its carbon can also become graphite with no barrier, which may be too easy, the precursor alone first goes on depositing at 625 °C in rev-vdW-DF2. Only bare C atoms and chains become graphite, so any other fragments can jam the face, and delay that by over 100 K. Near or below the simulated amounts of N*, DFT's layers rebuild the face or react, so their saturation is unsure, and a real face may go on reacting.", "rev-vdW-DF2": 323.0, "r²SCAN+rVV10": 323.0, "optB88-vdW": 323.0}, {"member": "Sc(Me-amd)Cp2", "note": "None up to 923 K in RPBE. Perhaps lower in rev-vdW-DF2, r²SCAN+rVV10 and optB88-vdW. The precursor's carbon has no sink in the model's main runs, so any that stays shuts the face, and limits the growth by assumption. A lack of deposition by the precursor alone, or a window's upper end, is therefore no sign that it's stable. In the other limit, if its carbon can also become graphite with no barrier, which may be too easy, the precursor alone first goes on depositing at 575 °C in rev-vdW-DF2. Only bare C atoms and chains become graphite, so any other fragments can jam the face, and delay that by over 100 K.", "rev-vdW-DF2": 323.0, "r²SCAN+rVV10": 323.0, "optB88-vdW": 323.0}, {"member": "Sc(MeCp)3", "note": "None up to 923 K in RPBE. Any metal from the precursor by itself grows at this compound face's rates, though it would soon cover the face, so such growth may be false. As the precursor lands, a ligand already lets go of much of its hold on the metal, so its binding includes that, and its first barriers aren't those of the whole molecule. Whether a search finds such a form is partly chance, and can make similar precursors' binding differ by over 2 eV. The precursor's carbon has no sink in the model's main runs, so any that stays shuts the face, and limits the growth by assumption. A lack of deposition by the precursor alone, or a window's upper end, is therefore no sign that it's stable. In the other limit, if its carbon can also become graphite with no barrier, which may be too easy, the precursor alone first goes on depositing at 375 °C in rev-vdW-DF2. Only bare C atoms and chains become graphite, so any other fragments can jam the face, and delay that by over 100 K.", "rev-vdW-DF2": 373.0, "r²SCAN+rVV10": 373.0, "optB88-vdW": 373.0}, {"member": "Sc(N(CH3)2)3", "note": "None up to 923 K in RPBE. Perhaps lower in rev-vdW-DF2, r²SCAN+rVV10 and optB88-vdW. Any metal from the precursor by itself grows at this compound face's rates, though it would soon cover the face, so such growth may be false. The precursor's carbon has no sink in the model's main runs, so any that stays shuts the face, and limits the growth by assumption. A lack of deposition by the precursor alone, or a window's upper end, is therefore no sign that it's stable. In the other limit, if its carbon can also become graphite with no barrier, which may be too easy, the precursor alone first goes on depositing at 550 °C in rev-vdW-DF2. Only bare C atoms and chains become graphite, so any other fragments can jam the face, and delay that by over 100 K. Near or below the simulated amounts of N*, DFT's layers rebuild the face or react, so their saturation is unsure, and a real face may go on reacting.", "rev-vdW-DF2": 323.0, "r²SCAN+rVV10": 323.0, "optB88-vdW": 323.0}, {"member": "Sc(acac)3", "note": "None up to 923 K in RPBE. Perhaps lower in rev-vdW-DF2, r²SCAN+rVV10 and optB88-vdW. The precursor's carbon has no sink in the model's main runs, so any that stays shuts the face, and limits the growth by assumption. A lack of deposition by the precursor alone, or a window's upper end, is therefore no sign that it's stable. In the other limit, if its carbon can also become graphite with no barrier, which may be too easy, the precursor alone still stops up to 650 °C in rev-vdW-DF2. Other residues, or fragments that don't reach bare C, can still shut the face, so that is no sign of stability either.", "rev-vdW-DF2": 323.0, "r²SCAN+rVV10": 323.0, "optB88-vdW": 323.0}, {"member": "ScCp2Cl", "note": "None up to 923 K in RPBE. Perhaps lower in rev-vdW-DF2 and r²SCAN+rVV10. The precursor's carbon has no sink in the model's main runs, so any that stays shuts the face, and limits the growth by assumption. A lack of deposition by the precursor alone, or a window's upper end, is therefore no sign that it's stable. In the other limit, if its carbon can also become graphite with no barrier, which may be too easy, the precursor alone first goes on depositing at 350 °C in rev-vdW-DF2. Only bare C atoms and chains become graphite, so any other fragments can jam the face, and delay that by over 100 K.", "rev-vdW-DF2": 323.0, "r²SCAN+rVV10": 323.0, "optB88-vdW": 348.0}, {"member": "ScCp3", "note": "None up to 923 K in RPBE. Perhaps lower in rev-vdW-DF2, r²SCAN+rVV10 and optB88-vdW. As the precursor lands, a ligand already lets go of much of its hold on the metal, so its binding includes that, and its first barriers aren't those of the whole molecule. Whether a search finds such a form is partly chance, and can make similar precursors' binding differ by over 2 eV. The precursor's carbon has no sink in the model's main runs, so any that stays shuts the face, and limits the growth by assumption. A lack of deposition by the precursor alone, or a window's upper end, is therefore no sign that it's stable. In the other limit, if its carbon can also become graphite with no barrier, which may be too easy, the precursor alone first goes on depositing at 350 °C in rev-vdW-DF2. Only bare C atoms and chains become graphite, so any other fragments can jam the face, and delay that by over 100 K.", "rev-vdW-DF2": 323.0, "r²SCAN+rVV10": 323.0, "optB88-vdW": 323.0}], "agreement": {"margin": 25.0, "all methods": {"on_each_member's_sign": {"agree": 7, "disagree": 0}, "on_each_pair's_order": {"agree": 5, "disagree": 0, "too_close_to_tell": 16}}, "r²SCAN+rVV10 against rev-vdW-DF2": {"on_each_member's_sign": {"agree": 7, "disagree": 0}, "on_each_pair's_order": {"agree": 6, "disagree": 0, "too_close_to_tell": 15}, "mean_difference": 0.0, "mean_absolute_difference_as_percent_of_the_mean_size": 0.0, "mean_absolute_difference_in_changes_between_members_as_percent_of_their_mean_size": null}, "optB88-vdW against rev-vdW-DF2": {"on_each_member's_sign": {"agree": 7, "disagree": 0}, "on_each_pair's_order": {"agree": 5, "disagree": 0, "too_close_to_tell": 16}, "mean_difference": 3.57, "mean_absolute_difference_as_percent_of_the_mean_size": 1.1, "mean_absolute_difference_in_changes_between_members_as_percent_of_their_mean_size": null}}}, {"quantity": "the lowest temperature at which the precursor by itself goes on depositing if its carbon can also become graphite with no barrier, in K", "methods_and_checks": ["Our own mean-field simulations of thermal ALD on one face of the film, every 25 °C from 50 to 650 °C, with rate constants from plane-wave DFT: rev-vdW-DF2's structures and vibrations, and each functional's single points. Doses are 10 Pa of the precursor for 2 s and 100 Pa of each co-reactant for 10 s. optB88-vdW is close kin to rev-vdW-DF2, and RPBE has no dispersion, which can give a molecule a false barrier to landing. The model has only the film's own surface and buries free carbon only where a quantity says so, so it can miss the decomposition that ends a real window. It assumes that by-products never return, so that an uphill cycle can run, that a dose of Si or B limits itself, and that just one layer of a compound film can react in a cycle, and mixes freely. It also assumes that H and a co-reactant's own species don't crowd the precursor's, though in DFT's layers they do. Many windows rest on that, so a note gives rev-vdW-DF2's value with shared crowding where it differs. Each cycle has its own list of steps, whose choice can change a carbon-bearing precursor's growth hundreds of times, and decide whether there is any. A full layer can jam, since a step's products need their whole size in it, which can give a false lack of growth. Growth can be very sensitive to those sizes: making one residue 7% smaller cut one cycle's a hundredfold, and giving fragments that differ only in H their own sizes, in place of one, moved some onsets by over 200 K, in several functionals alike. Growth counts as the film's where it's near its composition, the precursor doesn't go on depositing with its residues, and no one foreign solid stays favoured, with over one atom a nm² of its foreign elements on the face, through all the doses (in unlimited growth, the precursor's) of the last cycle, or of most of the last ones where they swing. One usually is after some dose, so a real film may be impure. Growth doesn't count as self-limited where a longer dose of the precursor, or of a co-reactant with Al or Zn, was found to raise the deposit steeply, to several layers. All four functionals put every checked deposition from a halide, a carbonyl or RuO4 too far uphill, by about half of its enthalpy's mean size, so a lack of growth, or etching, may be false even where they agree. This model missed our pass mark against published processes (70% of each outcome right, and temperatures within 50 K, better than guessing their median and 75% in order). So did an earlier version, whose cases guided its changes. It ran at its own doses, on flat faces, and is fitted to no case, but wasn't built blind to any. Growth counted, self-limited or not, at any temperature that the paper tried, unless one foreign solid stayed favoured. The figures are rev-vdW-DF2's. Its new cases are too few for a pass. Of 6 processes that grew the metal, it grew it in 3, but all of those are just old cases with one more dose. In 6 that grew an oxide or a nitride, it grew no metal, but nothing else either. For 7 precursors, its temperatures of decomposition were a mean 219 K from the published ones (42% of the absolute temperature; +162 K with its sign), or 120 K (23%; +40 K) if their carbon can become graphite, against 85 K for guessing their median. Many of the published ones are only upper bounds, and one is disputed. On the old cases, which are no test of the changes, it grew the metal in 19 of the 24 that did (RPBE in 4, and rev-vdW-DF2 in 2 if every adsorbate crowds every other), and wrongly in 3 of the 11 that didn't. It was off by 78 K (16%; +58 K) in 18 lowest reported temperatures of growth, against 47 K for guessing, and by 267 K (50%; +255 K) in 8 of decomposition, or 126 K (24%; +37 K) with graphite, against 86 K. Temperatures outside 50 to 650 °C count as those ends, and without graphite 9 of the 15 precursors didn't decompose below 650 °C. Most of the processes that grew the metal burn the ligands of Ru, Rh or Ir, and none confirms the model's growth from a chloride, or of a silicide or an aluminide. The model also missed our pass mark on published processes for Co, Cu, Ni, Pt, W and four nitrides, with no silicide or aluminide among them. They were listed beforehand, but the model was then changed after runs on closely related cycles, and a few weren't calculated. In rev-vdW-DF2 it grew the metal in 13 of 15 that did (7 if every adsorbate crowds every other, and 4 in RPBE), though two of those were only a Cu precursor's own decomposition. The count stayed at 13 until more of nitrogen's steps were added, which made it 14, but that came after these results had been seen, so the gain is no test. It grew the metal in just 2 of 12 more that had been set aside as poorer tests. It grew a conducting nitride in 2 of 10 that did, and only from 450 °C. Of 28 that gave an oxide, another nitride or nothing, it wrongly grew the conductor in 11 (4 with that crowding), and nothing in 14. With O₂ or O₃ as the only co-reactant, all 12 processes of Co, Cu, Ni and W really gave oxides, but it gave the metal in 7. It was off by a mean 122 K (23% of the absolute temperature; +89 K with its sign) in 11 lowest reported temperatures of growth, most of all on the nitrides, against 79 K for guessing their median. In 11 temperatures of decomposition, many only bounds and none on Cu or Ni, it was off by 264 K (51%; +264 K), or 135 K (26%; +84 K) with graphite, against 66 K. Those figures count as 650 °C the 2 that didn't grow below that, and the 7 that didn't decompose (1 with graphite)."], "members": [{"member": "Sc(Me-amd)3", "note": "No temperature can be given in r²SCAN+rVV10, optB88-vdW and RPBE. With shared crowding, 923 K. As the precursor lands, a ligand already lets go of much of its hold on the metal, so its binding includes that, and its first barriers aren't those of the whole molecule. Whether a search finds such a form is partly chance, and can make similar precursors' binding differ by over 2 eV. The precursor's carbon has no sink in the model's main runs, so any that stays shuts the face, and limits the growth by assumption. A lack of deposition by the precursor alone, or a window's upper end, is therefore no sign that it's stable. In the other limit, if its carbon can also become graphite with no barrier, which may be too easy, the precursor alone first goes on depositing at 625 °C in rev-vdW-DF2. Only bare C atoms and chains become graphite, so any other fragments can jam the face, and delay that by over 100 K. Near or below the simulated amounts of N*, DFT's layers rebuild the face or react, so their saturation is unsure, and a real face may go on reacting.", "rev-vdW-DF2": 898.0}, {"member": "Sc(Me-amd)Cp2", "note": "No temperature can be given in r²SCAN+rVV10 and RPBE. The precursor's carbon has no sink in the model's main runs, so any that stays shuts the face, and limits the growth by assumption. A lack of deposition by the precursor alone, or a window's upper end, is therefore no sign that it's stable. In the other limit, if its carbon can also become graphite with no barrier, which may be too easy, the precursor alone first goes on depositing at 575 °C in rev-vdW-DF2. Only bare C atoms and chains become graphite, so any other fragments can jam the face, and delay that by over 100 K.", "rev-vdW-DF2": 848.0, "optB88-vdW": 923.0}, {"member": "Sc(MeCp)3", "note": "No temperature can be given in RPBE. Any metal from the precursor by itself grows at this compound face's rates, though it would soon cover the face, so such growth may be false. As the precursor lands, a ligand already lets go of much of its hold on the metal, so its binding includes that, and its first barriers aren't those of the whole molecule. Whether a search finds such a form is partly chance, and can make similar precursors' binding differ by over 2 eV. The precursor's carbon has no sink in the model's main runs, so any that stays shuts the face, and limits the growth by assumption. A lack of deposition by the precursor alone, or a window's upper end, is therefore no sign that it's stable. In the other limit, if its carbon can also become graphite with no barrier, which may be too easy, the precursor alone first goes on depositing at 375 °C in rev-vdW-DF2. Only bare C atoms and chains become graphite, so any other fragments can jam the face, and delay that by over 100 K.", "rev-vdW-DF2": 648.0, "r²SCAN+rVV10": 773.0, "optB88-vdW": 648.0}, {"member": "Sc(N(CH3)2)3", "note": "With shared crowding, 773 K. Any metal from the precursor by itself grows at this compound face's rates, though it would soon cover the face, so such growth may be false. The precursor's carbon has no sink in the model's main runs, so any that stays shuts the face, and limits the growth by assumption. A lack of deposition by the precursor alone, or a window's upper end, is therefore no sign that it's stable. In the other limit, if its carbon can also become graphite with no barrier, which may be too easy, the precursor alone first goes on depositing at 550 °C in rev-vdW-DF2. Only bare C atoms and chains become graphite, so any other fragments can jam the face, and delay that by over 100 K. Near or below the simulated amounts of N*, DFT's layers rebuild the face or react, so their saturation is unsure, and a real face may go on reacting.", "rev-vdW-DF2": 823.0, "r²SCAN+rVV10": 923.0, "optB88-vdW": 873.0, "RPBE": 448.0}, {"member": "Sc(acac)3", "note": "No temperature can be given in rev-vdW-DF2, r²SCAN+rVV10, optB88-vdW and RPBE. The precursor's carbon has no sink in the model's main runs, so any that stays shuts the face, and limits the growth by assumption. A lack of deposition by the precursor alone, or a window's upper end, is therefore no sign that it's stable. In the other limit, if its carbon can also become graphite with no barrier, which may be too easy, the precursor alone still stops up to 650 °C in rev-vdW-DF2. Other residues, or fragments that don't reach bare C, can still shut the face, so that is no sign of stability either."}, {"member": "ScCp2Cl", "note": "No temperature can be given in RPBE. With shared crowding, 648 K. The precursor's carbon has no sink in the model's main runs, so any that stays shuts the face, and limits the growth by assumption. A lack of deposition by the precursor alone, or a window's upper end, is therefore no sign that it's stable. In the other limit, if its carbon can also become graphite with no barrier, which may be too easy, the precursor alone first goes on depositing at 350 °C in rev-vdW-DF2. Only bare C atoms and chains become graphite, so any other fragments can jam the face, and delay that by over 100 K.", "rev-vdW-DF2": 623.0, "r²SCAN+rVV10": 698.0, "optB88-vdW": 623.0}, {"member": "ScCp3", "note": "No temperature can be given in RPBE. With shared crowding, 648 K. As the precursor lands, a ligand already lets go of much of its hold on the metal, so its binding includes that, and its first barriers aren't those of the whole molecule. Whether a search finds such a form is partly chance, and can make similar precursors' binding differ by over 2 eV. The precursor's carbon has no sink in the model's main runs, so any that stays shuts the face, and limits the growth by assumption. A lack of deposition by the precursor alone, or a window's upper end, is therefore no sign that it's stable. In the other limit, if its carbon can also become graphite with no barrier, which may be too easy, the precursor alone first goes on depositing at 350 °C in rev-vdW-DF2. Only bare C atoms and chains become graphite, so any other fragments can jam the face, and delay that by over 100 K.", "rev-vdW-DF2": 623.0, "r²SCAN+rVV10": 698.0, "optB88-vdW": 598.0}], "agreement": {"margin": 25.0, "all methods but RPBE": {"on_each_member's_sign": {"agree": 5, "disagree": 0}, "on_each_pair's_order": {"agree": 6, "disagree": 0, "too_close_to_tell": 4}}, "all methods": {"on_each_member's_sign": {"agree": 5, "disagree": 0}, "on_each_pair's_order": {"agree": 6, "disagree": 0, "too_close_to_tell": 4}}, "optB88-vdW against rev-vdW-DF2": {"on_each_member's_sign": {"agree": 5, "disagree": 0}, "on_each_pair's_order": {"agree": 6, "disagree": 0, "too_close_to_tell": 4}, "mean_difference": 20.0, "mean_absolute_difference_as_percent_of_the_mean_size": 4.2, "mean_absolute_difference_in_changes_between_members_as_percent_of_their_mean_size": 38.5}, "r²SCAN+rVV10 against rev-vdW-DF2": {"on_each_member's_sign": {"agree": 4, "disagree": 0}, "on_each_pair's_order": {"agree": 3, "disagree": 0, "too_close_to_tell": 3}, "mean_difference": 93.8, "mean_absolute_difference_as_percent_of_the_mean_size": 13.8, "mean_absolute_difference_in_changes_between_members_as_percent_of_their_mean_size": 28.0}}}, {"quantity": "the width of the film's window of self-limited growth up to 400 °C, in K (25 for each temperature in it)", "methods_and_checks": ["Our own mean-field simulations of thermal ALD on one face of the film, every 25 °C from 50 to 650 °C, with rate constants from plane-wave DFT: rev-vdW-DF2's structures and vibrations, and each functional's single points. Doses are 10 Pa of the precursor for 2 s and 100 Pa of each co-reactant for 10 s. optB88-vdW is close kin to rev-vdW-DF2, and RPBE has no dispersion, which can give a molecule a false barrier to landing. The model has only the film's own surface and buries free carbon only where a quantity says so, so it can miss the decomposition that ends a real window. It assumes that by-products never return, so that an uphill cycle can run, that a dose of Si or B limits itself, and that just one layer of a compound film can react in a cycle, and mixes freely. It also assumes that H and a co-reactant's own species don't crowd the precursor's, though in DFT's layers they do. Many windows rest on that, so a note gives rev-vdW-DF2's value with shared crowding where it differs. Each cycle has its own list of steps, whose choice can change a carbon-bearing precursor's growth hundreds of times, and decide whether there is any. A full layer can jam, since a step's products need their whole size in it, which can give a false lack of growth. Growth can be very sensitive to those sizes: making one residue 7% smaller cut one cycle's a hundredfold, and giving fragments that differ only in H their own sizes, in place of one, moved some onsets by over 200 K, in several functionals alike. Growth counts as the film's where it's near its composition, the precursor doesn't go on depositing with its residues, and no one foreign solid stays favoured, with over one atom a nm² of its foreign elements on the face, through all the doses (in unlimited growth, the precursor's) of the last cycle, or of most of the last ones where they swing. One usually is after some dose, so a real film may be impure. Growth doesn't count as self-limited where a longer dose of the precursor, or of a co-reactant with Al or Zn, was found to raise the deposit steeply, to several layers. All four functionals put every checked deposition from a halide, a carbonyl or RuO4 too far uphill, by about half of its enthalpy's mean size, so a lack of growth, or etching, may be false even where they agree. This model missed our pass mark against published processes (70% of each outcome right, and temperatures within 50 K, better than guessing their median and 75% in order). So did an earlier version, whose cases guided its changes. It ran at its own doses, on flat faces, and is fitted to no case, but wasn't built blind to any. Growth counted, self-limited or not, at any temperature that the paper tried, unless one foreign solid stayed favoured. The figures are rev-vdW-DF2's. Its new cases are too few for a pass. Of 6 processes that grew the metal, it grew it in 3, but all of those are just old cases with one more dose. In 6 that grew an oxide or a nitride, it grew no metal, but nothing else either. For 7 precursors, its temperatures of decomposition were a mean 219 K from the published ones (42% of the absolute temperature; +162 K with its sign), or 120 K (23%; +40 K) if their carbon can become graphite, against 85 K for guessing their median. Many of the published ones are only upper bounds, and one is disputed. On the old cases, which are no test of the changes, it grew the metal in 19 of the 24 that did (RPBE in 4, and rev-vdW-DF2 in 2 if every adsorbate crowds every other), and wrongly in 3 of the 11 that didn't. It was off by 78 K (16%; +58 K) in 18 lowest reported temperatures of growth, against 47 K for guessing, and by 267 K (50%; +255 K) in 8 of decomposition, or 126 K (24%; +37 K) with graphite, against 86 K. Temperatures outside 50 to 650 °C count as those ends, and without graphite 9 of the 15 precursors didn't decompose below 650 °C. Most of the processes that grew the metal burn the ligands of Ru, Rh or Ir, and none confirms the model's growth from a chloride, or of a silicide or an aluminide. The model also missed our pass mark on published processes for Co, Cu, Ni, Pt, W and four nitrides, with no silicide or aluminide among them. They were listed beforehand, but the model was then changed after runs on closely related cycles, and a few weren't calculated. In rev-vdW-DF2 it grew the metal in 13 of 15 that did (7 if every adsorbate crowds every other, and 4 in RPBE), though two of those were only a Cu precursor's own decomposition. The count stayed at 13 until more of nitrogen's steps were added, which made it 14, but that came after these results had been seen, so the gain is no test. It grew the metal in just 2 of 12 more that had been set aside as poorer tests. It grew a conducting nitride in 2 of 10 that did, and only from 450 °C. Of 28 that gave an oxide, another nitride or nothing, it wrongly grew the conductor in 11 (4 with that crowding), and nothing in 14. With O₂ or O₃ as the only co-reactant, all 12 processes of Co, Cu, Ni and W really gave oxides, but it gave the metal in 7. It was off by a mean 122 K (23% of the absolute temperature; +89 K with its sign) in 11 lowest reported temperatures of growth, most of all on the nitrides, against 79 K for guessing their median. In 11 temperatures of decomposition, many only bounds and none on Cu or Ni, it was off by 264 K (51%; +264 K), or 135 K (26%; +84 K) with graphite, against 66 K. Those figures count as 650 °C the 2 that didn't grow below that, and the 7 that didn't decompose (1 with graphite)."], "members": [{"member": "Sc(Me-amd)3", "note": "As the precursor lands, a ligand already lets go of much of its hold on the metal, so its binding includes that, and its first barriers aren't those of the whole molecule. Whether a search finds such a form is partly chance, and can make similar precursors' binding differ by over 2 eV. The precursor's carbon has no sink in the model's main runs, so any that stays shuts the face, and limits the growth by assumption. A lack of deposition by the precursor alone, or a window's upper end, is therefore no sign that it's stable. In the other limit, if its carbon can also become graphite with no barrier, which may be too easy, the precursor alone first goes on depositing at 625 °C in rev-vdW-DF2. Only bare C atoms and chains become graphite, so any other fragments can jam the face, and delay that by over 100 K. Near or below the simulated amounts of N*, DFT's layers rebuild the face or react, so their saturation is unsure, and a real face may go on reacting.", "rev-vdW-DF2": 0.0, "r²SCAN+rVV10": 0.0, "optB88-vdW": 0.0, "RPBE": 0.0}, {"member": "Sc(Me-amd)Cp2", "note": "The precursor's carbon has no sink in the model's main runs, so any that stays shuts the face, and limits the growth by assumption. A lack of deposition by the precursor alone, or a window's upper end, is therefore no sign that it's stable. In the other limit, if its carbon can also become graphite with no barrier, which may be too easy, the precursor alone first goes on depositing at 575 °C in rev-vdW-DF2. Only bare C atoms and chains become graphite, so any other fragments can jam the face, and delay that by over 100 K.", "rev-vdW-DF2": 0.0, "r²SCAN+rVV10": 0.0, "optB88-vdW": 0.0, "RPBE": 0.0}, {"member": "Sc(MeCp)3", "note": "Any metal from the precursor by itself grows at this compound face's rates, though it would soon cover the face, so such growth may be false. As the precursor lands, a ligand already lets go of much of its hold on the metal, so its binding includes that, and its first barriers aren't those of the whole molecule. Whether a search finds such a form is partly chance, and can make similar precursors' binding differ by over 2 eV. The precursor's carbon has no sink in the model's main runs, so any that stays shuts the face, and limits the growth by assumption. A lack of deposition by the precursor alone, or a window's upper end, is therefore no sign that it's stable. In the other limit, if its carbon can also become graphite with no barrier, which may be too easy, the precursor alone first goes on depositing at 375 °C in rev-vdW-DF2. Only bare C atoms and chains become graphite, so any other fragments can jam the face, and delay that by over 100 K.", "rev-vdW-DF2": 0.0, "r²SCAN+rVV10": 0.0, "optB88-vdW": 0.0, "RPBE": 0.0}, {"member": "Sc(N(CH3)2)3", "note": "Any metal from the precursor by itself grows at this compound face's rates, though it would soon cover the face, so such growth may be false. The precursor's carbon has no sink in the model's main runs, so any that stays shuts the face, and limits the growth by assumption. A lack of deposition by the precursor alone, or a window's upper end, is therefore no sign that it's stable. In the other limit, if its carbon can also become graphite with no barrier, which may be too easy, the precursor alone first goes on depositing at 550 °C in rev-vdW-DF2. Only bare C atoms and chains become graphite, so any other fragments can jam the face, and delay that by over 100 K. Near or below the simulated amounts of N*, DFT's layers rebuild the face or react, so their saturation is unsure, and a real face may go on reacting.", "rev-vdW-DF2": 0.0, "r²SCAN+rVV10": 0.0, "optB88-vdW": 0.0, "RPBE": 0.0}, {"member": "Sc(acac)3", "note": "The precursor's carbon has no sink in the model's main runs, so any that stays shuts the face, and limits the growth by assumption. A lack of deposition by the precursor alone, or a window's upper end, is therefore no sign that it's stable. In the other limit, if its carbon can also become graphite with no barrier, which may be too easy, the precursor alone still stops up to 650 °C in rev-vdW-DF2. Other residues, or fragments that don't reach bare C, can still shut the face, so that is no sign of stability either.", "rev-vdW-DF2": 0.0, "r²SCAN+rVV10": 0.0, "optB88-vdW": 0.0, "RPBE": 0.0}, {"member": "ScBr3", "note": "In rev-vdW-DF2 ScBr3's dose is over 10,000 times its vapour pressure at 50 to 325 °C, so it would probably just condense there. The model doesn't let it, so any growth there may be false.", "rev-vdW-DF2": 0.0, "r²SCAN+rVV10": 0.0, "optB88-vdW": 0.0, "RPBE": 0.0}, {"member": "ScCl3", "note": "In rev-vdW-DF2 ScCl3's dose is over 10,000 times its vapour pressure at 50 to 350 °C, so it would probably just condense there. The model doesn't let it, so any growth there may be false.", "rev-vdW-DF2": 0.0, "r²SCAN+rVV10": 0.0, "optB88-vdW": 0.0, "RPBE": 0.0}, {"member": "ScCp2Cl", "note": "The precursor's carbon has no sink in the model's main runs, so any that stays shuts the face, and limits the growth by assumption. A lack of deposition by the precursor alone, or a window's upper end, is therefore no sign that it's stable. In the other limit, if its carbon can also become graphite with no barrier, which may be too easy, the precursor alone first goes on depositing at 350 °C in rev-vdW-DF2. Only bare C atoms and chains become graphite, so any other fragments can jam the face, and delay that by over 100 K.", "rev-vdW-DF2": 0.0, "r²SCAN+rVV10": 0.0, "optB88-vdW": 0.0, "RPBE": 0.0}, {"member": "ScCp3", "note": "As the precursor lands, a ligand already lets go of much of its hold on the metal, so its binding includes that, and its first barriers aren't those of the whole molecule. Whether a search finds such a form is partly chance, and can make similar precursors' binding differ by over 2 eV. The precursor's carbon has no sink in the model's main runs, so any that stays shuts the face, and limits the growth by assumption. A lack of deposition by the precursor alone, or a window's upper end, is therefore no sign that it's stable. In the other limit, if its carbon can also become graphite with no barrier, which may be too easy, the precursor alone first goes on depositing at 350 °C in rev-vdW-DF2. Only bare C atoms and chains become graphite, so any other fragments can jam the face, and delay that by over 100 K.", "rev-vdW-DF2": 0.0, "r²SCAN+rVV10": 0.0, "optB88-vdW": 0.0, "RPBE": 0.0}, {"member": "ScI3", "note": "In rev-vdW-DF2 ScI3's dose is over 10,000 times its vapour pressure at 50 to 325 °C, so it would probably just condense there. The model doesn't let it, so any growth there may be false.", "rev-vdW-DF2": 0.0, "r²SCAN+rVV10": 0.0, "optB88-vdW": 0.0, "RPBE": 0.0}], "agreement": {"margin": 25.0, "all methods but RPBE": {"on_each_member's_sign": {"agree": 0, "disagree": 0, "too_close_to_tell": 10}, "on_each_pair's_order": {"agree": 0, "disagree": 0, "too_close_to_tell": 45}}, "all methods": {"on_each_member's_sign": {"agree": 0, "disagree": 0, "too_close_to_tell": 10}, "on_each_pair's_order": {"agree": 0, "disagree": 0, "too_close_to_tell": 45}}, "r²SCAN+rVV10 against rev-vdW-DF2": {"on_each_member's_sign": {"agree": 0, "disagree": 0, "too_close_to_tell": 10}, "on_each_pair's_order": {"agree": 0, "disagree": 0, "too_close_to_tell": 45}, "mean_difference": 0.0, "mean_absolute_difference_as_percent_of_the_mean_size": null, "mean_absolute_difference_in_changes_between_members_as_percent_of_their_mean_size": null}, "optB88-vdW against rev-vdW-DF2": {"on_each_member's_sign": {"agree": 0, "disagree": 0, "too_close_to_tell": 10}, "on_each_pair's_order": {"agree": 0, "disagree": 0, "too_close_to_tell": 45}, "mean_difference": 0.0, "mean_absolute_difference_as_percent_of_the_mean_size": null, "mean_absolute_difference_in_changes_between_members_as_percent_of_their_mean_size": null}, "RPBE against rev-vdW-DF2": {"on_each_member's_sign": {"agree": 0, "disagree": 0, "too_close_to_tell": 10}, "on_each_pair's_order": {"agree": 0, "disagree": 0, "too_close_to_tell": 45}, "mean_difference": 0.0, "mean_absolute_difference_as_percent_of_the_mean_size": null, "mean_absolute_difference_in_changes_between_members_as_percent_of_their_mean_size": null}}}]}